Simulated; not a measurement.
{"property": "how strain changes a point defect's energies", "host": "β-Si3N4", "formula": "Si3N4", "defect": "B on a site of Si paired with a vacancy of N", "symbol": "B_Si–v_N", "method": "Plane-wave PAW DFT, in a supercell of 168 sites with one k-point away from Γ, Gaussian smearing of 0.01 eV and no symmetry, at 0 K and without vibrations, dispersion or spin–orbit coupling. Each charge starts from its own lowest site, structure and spin, which a search of many sites, rebonded shapes and random moves had found in r²SCAN and HSE06, without strain and with an older build. HSE06 relaxed the atoms to 0.005 eV/Å without strain, and to 0.01 at each strain of the series. DD-r²SCAN and r²SCAN each moved the atoms again, without strain. Each method has its own lattice and elastic constants, and its cutoff's middle is 510 eV in HSE06, 570 eV in DD-r²SCAN and 570 eV in r²SCAN. DD-r²SCAN is a dielectric-dependent global hybrid on r²SCAN, whose 24.8% of exact exchange is the inverse of r²SCAN's optical permittivity. Each relaxed cell was searched for lower electronic states. A strained one starts from the unstrained structure and magnetic order, so another form may come lower under strain. Dipoles come from the stress less the perfect supercell's, averaged over the defect's own symmetry. Charged formation energies have Kumagai and Oba's correction, with r²SCAN's static permittivity and its slope in the strain. Their dipoles take the band edge's own slope, in place of the program's estimated offset.", "known_error": "Against measurements, and as a share of their mean size, HSE06 missed the volumes of 12 dopants in Si, Ge, GaAs and diamond by 20% on average, the pressure shifts of 16 levels in Si, Ge, GaAs and InP by 19%, and the traceless dipoles of 6 defects in Si and diamond by 26%, with every clear sign right. Most of those levels' shifts are largely the band's own. No other host was checked, and so no oxide or nitride.", "definitions": "Strain and stress are positive in tension. The conventional cell's a lies along x and its b in the plane of x and y, and tensors are listed as xx, yy, zz, yz, xz and xy. The elastic dipole is minus the formation energy's slope in the strain, with the atoms' chemical potentials fixed. The relaxation volume is that energy's slope in the pressure, where 1 Å³ is 6.24 meV/GPa. It's the crystal's change of volume at a fixed number of sites. An atom's listed neighbours are only its nearest, and may leave out bonds that are over about a tenth longer. So these volumes and the series leave out the new site that a vacancy's atom may take elsewhere, which its formation volume and enthalpy would include. A charged defect's values depend on where its electrons go, and have the Fermi level tied to the valence band's top unless they name the conduction band. Where a strain splits either edge, dipoles and slopes take its mean, while the series takes the highest valence state and the lowest conduction one. Under biaxial strain the crystal is a film on the named plane with a free face, and under uniaxial stress a bar along the named direction with free sides, both by linear elasticity. Slopes are for the printed orientation under each equivalent plane or direction. The series takes at each sign the one that lowers the energy most, as if the defect could turn. Each charge is oriented and turned by itself, so the difference of two charges' printed slopes needn't be a level's. The values hold only for the printed form and its copies under the host's symmetry. Any form on an unlike site or along an unlike bond wasn't strained, though it can lie close in energy and have slopes of the other sign.", "notes": ["By the search it can also take the charge -4 and -2, at which it wasn't strained."], "host_crystal": {"space_group": "P6_3/m", "a_b_c_Å": {"HSE06": [7.598, 7.598, 2.903], "DD-r²SCAN": [7.566, 7.566, 2.892], "r²SCAN": [7.605, 7.605, 2.906]}, "volume_per_atom_Å3": {"HSE06": 10.36, "DD-r²SCAN": 10.24, "r²SCAN": 10.4}, "bulk_modulus_GPa": {"HSE06": 257, "DD-r²SCAN": 269, "r²SCAN": 254}, "elastic_constants_in_HSE06_GPa": {"C11": 439, "C12": 199, "C13": 116, "C33": 571, "C44": 109, "C66": 120}, "band_gap_eV": {"HSE06": 5.78, "DD-r²SCAN": 7.01, "r²SCAN": 4.99}, "gap_under_pressure_meV_per_GPa": {"HSE06": 13.8, "DD-r²SCAN": 14.1, "r²SCAN": 14.4}, "dipole_to_add_per_unit_charge_for_the_conduction_band_in_HSE06_eV": [-4.3, -4.3, 21.1, 0.0, 0.0, 0.0]}, "states": [{"charge": 2, "net_spin_μB": 0, "structure_in_HSE06": {"point_group_within_0.1_Å": "m", "in_words": "One B has 3 N at 1.47 to 1.49 Å, and lies 0.65 Å from a site of Si, which in the perfect crystal has 4 neighbours at a mean 1.73 Å. A site of N, which in the perfect crystal has 3 neighbours at a mean 1.73 Å, is empty, with 1 B at 2.37 Å and 2 Si at 2.41 to 2.42 Å from its middle. The host's other largest moves are Si by 0.69 Å and Si by 0.68 Å.", "nearest_atoms_Å": ["B -0.09 -1.18 0.00", "N 1.37 -1.27 0.00", "N -0.82 -1.15 -1.30", "N -0.82 -1.15 1.30", "Si 2.30 2.14 -0.01", "Si -1.85 2.62 0.00"]}, "Bader_charges_and_volumes_in_HSE06": "B +2.28 e and 2.3 Å³; the perfect host's N -2.39 e and 15.7 Å³; the perfect host's Si +3.19 e and 3.2 Å³", "elastic_dipole_eV": {"HSE06": [3.1, 10.1, -15.1, 0.0, 0.0, 1.0], "DD-r²SCAN": [3.1, 10.5, -16.0, 0.0, 0.0, 0.9], "r²SCAN": [2.9, 10.1, -15.2, 0.0, 0.0, 0.8]}, "relaxation_volume_Å3": {"HSE06": -0.1, "DD-r²SCAN": -0.1, "r²SCAN": -0.1}, "relaxation_volume_with_the_Fermi_level_at_the_conduction_band_Å3": {"HSE06": 4.4, "DD-r²SCAN": 4.4, "r²SCAN": 4.5}, "slopes_of_the_formation_energy": {"meV_per_%_of_biaxial_strain": {"(0 0 1)": {"HSE06": -194, "DD-r²SCAN": -200, "r²SCAN": -190}}, "meV_per_%_of_strain_under_uniaxial_stress": {"[1 0 0]": {"HSE06": -6, "DD-r²SCAN": -5, "r²SCAN": -4}, "[1 1 0]": {"HSE06": -93, "DD-r²SCAN": -94, "r²SCAN": -90}, "[0 1 0]": {"HSE06": -69, "DD-r²SCAN": -73, "r²SCAN": -70}}}}, {"charge": 0, "net_spin_μB": 0, "structure_in_HSE06": {"point_group_within_0.1_Å": "m", "in_words": "One B has 3 N at 1.46 to 1.50 Å, and lies 0.65 Å from a site of Si, which in the perfect crystal has 4 neighbours at a mean 1.73 Å. A site of N, which in the perfect crystal has 3 neighbours at a mean 1.73 Å, is empty, with 2 Si at 1.55 to 1.57 Å and 1 B at 2.37 Å from its middle.", "nearest_atoms_Å": ["B -0.09 -1.18 0.00", "N 1.36 -1.29 0.00", "N -0.82 -1.16 -1.31", "N -0.81 -1.16 1.31", "Si -1.07 2.19 0.00", "Si 1.51 1.87 0.00"]}, "Bader_charges_and_volumes_in_HSE06": "B +2.27 e and 2.1 Å³", "elastic_dipole_eV": {"HSE06": [-18.7, -3.3, -18.7, 0.0, 0.0, 1.9], "DD-r²SCAN": [-19.3, -3.4, -19.0, 0.0, 0.0, 2.1], "r²SCAN": [-18.2, -3.0, -18.2, 0.0, 0.0, 2.1]}, "relaxation_volume_Å3": {"HSE06": -8.4, "DD-r²SCAN": -8.2, "r²SCAN": -8.2}, "slopes_of_the_formation_energy": {"meV_per_%_of_biaxial_strain": {"(0 0 1)": {"HSE06": 144, "DD-r²SCAN": 150, "r²SCAN": 139}}, "meV_per_%_of_strain_under_uniaxial_stress": {"[1 0 0]": {"HSE06": 151, "DD-r²SCAN": 156, "r²SCAN": 148}, "[1 1 0]": {"HSE06": -37, "DD-r²SCAN": -40, "r²SCAN": -39}, "[0 1 0]": {"HSE06": 10, "DD-r²SCAN": 13, "r²SCAN": 12}}}}], "levels": [{"transition": "(+2/0)", "above_the_valence_band_eV": {"HSE06": 1.14, "DD-r²SCAN": 1.65, "r²SCAN": 0.52}, "growth_of_its_distance_from_the_valence_band_meV_per_GPa": {"HSE06": -26, "DD-r²SCAN": -25, "r²SCAN": -25}, "growth_of_its_distance_from_the_conduction_band_meV_per_GPa": {"HSE06": 40, "DD-r²SCAN": 39, "r²SCAN": 39}}], "agreement_of_the_methods": "Each of the defect's volumes and slopes has 3 methods. Of the 11 that aren't close to zero, they agree on every sign, and their range is a median 5% of the largest size. They agree on the order of the charges' volumes.", "series_in_HSE06": {"hydrostatic_pressure": {"volume_change_%": [-1.5, 0.0, 1.5], "pressure_GPa": [3.96, 0.0, -3.74], "band_gap_eV": [5.837, 5.784, 5.731], "charge_+2": {"change_in_formation_energy_meV": [-10, 0, -7], "the_same_at_the_conduction_band_meV": [97, 0, -113], "mean_distance_from_B_to_its_3_nearest_N_Å": [1.477, 1.484, 1.491], "mean_distance_from_an_empty_site_of_N_to_its_neighbours_Å": [2.377, 2.398, 2.419]}, "charge_0": {"change_in_formation_energy_meV": [-212, 0, 190], "mean_distance_from_B_to_its_3_nearest_N_Å": [1.479, 1.486, 1.492], "mean_distance_from_an_empty_site_of_N_to_its_neighbours_Å": [1.806, 1.828, 1.851]}, "(+2/0)_above_the_valence_band_eV": [1.043, 1.144, 1.242]}, "biaxial_strain_on_(0 0 1)": {"strain_%": [-2.0, -1.0, 0.0, 1.0, 2.0], "stress_GPa": [-12.24, -6.02, 0.0, 5.8, 11.34], "volume_change_per_unit_strain": 1.59, "band_gap_eV": [5.433, 5.61, 5.784, 5.918, 5.763], "rise_of_the_valence_top_beyond_its_mean_slope_meV": [2, 1, 0, 1, 4], "charge_+2": {"change_in_formation_energy_meV": [256, 162, 0, -220, -492], "the_same_at_the_conduction_band_meV": [-446, -186, 0, 48, -534], "mean_distance_from_B_to_its_3_nearest_N_Å": [1.474, 1.479, 1.484, 1.489, 1.493], "mean_distance_from_an_empty_site_of_N_to_its_neighbours_Å": [2.336, 2.363, 2.398, 2.437, 2.476]}, "charge_0": {"change_in_formation_energy_meV": [-386, -168, 0, 119, 189], "mean_distance_from_B_to_its_3_nearest_N_Å": [1.477, 1.481, 1.486, 1.49, 1.494], "mean_distance_from_an_empty_site_of_N_to_its_neighbours_Å": [1.755, 1.791, 1.828, 1.866, 1.905]}, "(+2/0)_above_the_valence_band_eV": [0.823, 0.979, 1.144, 1.314, 1.484]}, "uniaxial_stress_along_[1 0 0]_unless_another_is_named": {"strain_%": [-1.0, 0.0, 1.0], "stress_GPa": [-3.38, 0.0, 3.43], "volume_change_per_unit_strain": 0.46, "band_gap_eV": [5.732, 5.784, 5.831], "charge_+2": {"direction": ["[1 0 0]", null, "[1 1 0]"], "change_in_formation_energy_meV": [1, 0, -99], "the_same_at_the_conduction_band_meV": [-102, 0, -5], "mean_distance_from_B_to_its_3_nearest_N_Å": [1.48, 1.484, 1.485], "mean_distance_from_an_empty_site_of_N_to_its_neighbours_Å": [2.388, 2.398, 2.414]}, "charge_0": {"direction": ["[1 0 0]", null, "[1 1 0]"], "change_in_formation_energy_meV": [-152, 0, -44], "mean_distance_from_B_to_its_3_nearest_N_Å": [1.482, 1.486, 1.486], "mean_distance_from_an_empty_site_of_N_to_its_neighbours_Å": [1.822, 1.828, 1.842]}, "(+2/0)_above_the_valence_band_eV": [1.067, 1.144, 1.172]}}, "run_times": ["HSE06 relaxation and search for lower states of the perfect supercell, in the DFT code (168 atoms): 25 s on one H200.", "HSE06 relaxation and search for lower states, in the DFT code, 2 runs (167 atoms): 27 to 29 s each on one H200.", "HSE06 relaxations and searches for lower states under strain of the perfect supercell, in the DFT code, 3 runs (168 atoms): 36 to 72 s each on one H200.", "HSE06 relaxations and searches for lower states under strain of the perfect supercell, in the DFT code (168 atoms): 38 s on one H100.", "HSE06 relaxations and searches for lower states under strain, in the DFT code, 2 runs (167 atoms): 140 to 148 s each on one H200.", "DD-r²SCAN relaxation and search for lower states of the perfect supercell, in the DFT code (168 atoms): 33 s on one H100.", "DD-r²SCAN relaxation and search for lower states, in the DFT code, 2 runs (167 atoms): 32 to 40 s each on one H200.", "r²SCAN relaxation and search for lower states of the perfect supercell, in the DFT code (168 atoms): 95 s on 8 vCPUs (AMD EPYC).", "r²SCAN relaxation and search for lower states, in the DFT code, 2 runs (167 atoms): 93 to 300 s each on 8 vCPUs (AMD EPYC, Intel Xeon)."]}